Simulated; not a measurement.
{"formula": "Pd3AuSn6", "space_group": "R-3m", "property": "Bader charges", "method": {"name": "r²SCAN, with Bader's analysis of the density", "program": "our DFT code", "known_error": "In our tests on over 100 crystals, our DFT code's and VASP's mean charges of an element differed by 0.01 e in the median, and by about 0.3 e at most, in perchlorates, where our DFT code's match a calculation with all the electrons."}, "notes": ["Sites are numbered by element in the order of the structure's list, and are given only where an element's atoms differ by 0.05 e or more.", "A Bader charge is not an oxidation state: in a salt it's usually smaller, and in an alloy it also counts how the atoms share the space.", "Our own script averages the atoms' charges, and gives any maximum of the density on a bond between two like atoms of a non-metal or metalloid to those atoms.", "Electrons between the atoms, as in an electride, count as an atom's unless the density has a maximum there.", "The values leave out spin–orbit coupling."], "structure": {"cell": {"a": 4.419, "c": 39.393}, "sites": [["Pd", "3a", 0, 0, 0], ["Pd", "6c", 0, 0, 0.43], ["Au", "3b", 0, 0, 0.5], ["Sn", "6c", 0, 0, 0.073], ["Sn", "6c", 0, 0, 0.2032], ["Sn", "6c", 0, 0, 0.36]], "relaxed_in": "r²SCAN", "starting_structure": "a guess, made by putting other elements into another crystal's structure, and relaxing or resizing it with learned potentials"}, "values": {"mean_charges_e": {"Pd": -0.75, "Au": -0.71, "Sn": 0.49}, "charges_of_unlike_sites_e": {"Pd1": -0.85, "Pd2": -0.71, "Sn1": 0.44, "Sn2": 0.59, "Sn3": 0.45}, "mean_basin_volumes_Å3": {"Pd": 20.4, "Au": 24.7, "Sn": 22.7}}, "ground_state": {"method": "r²SCAN", "program": "our DFT code", "energy_above_hull_meV_per_atom": 3, "magnetic_order": "none"}, "run_times": {"this_property": ["Our DFT code, r²SCAN single point with Bader charges (10 atoms, 432 k-points): 26 s on 4 vCPUs (AMD EPYC)."]}}